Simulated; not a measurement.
{"capacitor": "A film of polar (Pca2₁) ZrO₂ (001), 8 cation planes thick, at the polar bulk's lattice, between Ir(110) electrodes, polarised upwards, with one O moved from the film's outermost layer into the electrode at the top face", "model": "It's a periodic stack at 0 K, which starts as one domain with abrupt, coherent interfaces, though the search may move their outermost anions. One slab of the electrode joins the film's top to the next image's bottom, which shorts the capacitor. The cell's area is 80.0 Å², each plane has 6 of the film's cations, and the electrodes are strained onto it. Unless a change is named, the film starts stoichiometric, with each face ending in half of a plane of O, one for each outermost cation. Polarisation is counted from the cubic fluorite's, with every O kept between its two planes of cations.", "method": "Plane-wave PAW DFT in VASP 6.6.1 at 520 eV, with 2 irreducible k-points, Gaussian smearing of 0.15 eV and no spin. For each face the learned potential PET-MAD proposed structures, from a basin-hopping search of the registry and the outermost atoms' places, at one orientation of the electrode. Where it found several low ones, they were ranked by three DFT steps each, in a film of 6 cation planes whose middle was held as in the bulk. The whole stack's atoms and its third cell vector were then relaxed in r²SCAN+rVV10, with PET-MAD proposing the steps. Every other method is a single point on that structure. In that relaxed stack PET-MAD tried 18 anions to take and 24 places for the atom. After three DFT steps its best starts had 0.07 eV, 0.39 eV and 0.00 eV over the one that was relaxed in r²SCAN+rVV10, as a neutral cell. The defect repeats every 80 Å² (1.3×10¹⁴ cm⁻²), with its nearest image 5.3 Å away. A defect can trade electrons with the electrodes, and a charged one is then a sheet of charge, which can cost more than a dilute one would. No atom enters or leaves the cell. Where atoms took each other's sites, the defect is given where it ended. The emptied site is carried with the cation planes beside it. The bands' shifts are those of the electrostatic potential at the cations. A barrier is the distance from the Fermi level to the film's band edge, extrapolated to its outermost cations along the straight line of the electrostatic potential at its middle's atoms, whose slope is the field. In a polar (001) fluorite that line is fitted with a tail from each face, which falls to 31% a plane, so its field is the one that the middle would have without the faces' distortions. r²SCAN+rVV10's edges are those of a crystal that repeats the film's middle, on a Γ-centred mesh and without spin–orbit coupling. A layer's offset is null where it lacks a fifth or more of the bulk's anions. The outermost layer has the O on both sides of the outermost cations.", "known_errors": "Against measurements of which electrode takes more oxygen from Hf₀.₅Zr₀.₅O₂, three of four pairs are in the right order, which just misses our mark. TiN rightly comes before RuO₂, Mo and Pt, but W wrongly comes after Pt, by 0.3 eV (9%). Faces of nearly the same energy can have very different barriers, and the search can miss a lower one. Between HfO₂, Hf₀.₅Zr₀.₅O₂ and ZrO₂ on one electrode, beyond the usual shift between those films, 30% of the barriers differed by over 0.25 eV (14% of their mean), and the worst by 2.5 eV, which can reverse the change on switching. So such a difference may come from the face that was found, and not from the film or electrode.", "numerical_checks": "The relaxation took 6 DFT points, and left a largest force of 0.047 eV/Å. A single point with spin ended with no moment over 0.05 µB.", "doubts": ["Some of these results are doubtful; see the notes after them."], "the_film's_bulk": {"lattice": "stress-free", "atoms_in_its_cell": 12, "that_cell's_r²SCAN+rVV10_edges_A": [5.269, 5.059, 5.081], "angles_deg": [90.0, 90.0, 90.0], "gaps_eV": {"r²SCAN+rVV10": 4.39, "PBEsol": 3.83, "LDA": 3.79, "RPBE": 3.93, "TASK": 5.1, "HSE06": 5.53}, "the_polar_phase's_r²SCAN+rVV10_polarisation_across_the_film_uC_per_cm2": 54.3, "its_PBEsol_optical_permittivity": 5.43}, "the_electrodes": {"crystal": "fcc Ir", "face": "Ir(110)", "r²SCAN+rVV10_bulk_a_b_c_A": [3.847, 3.847, 3.847], "principal_strains_to_fit_the_film_percent": [-1.4, -3.1], "atomic_planes": 7, "atoms_in_its_first_plane": {"Ir": 8}}, "energy_to_make_it_eV": {"r²SCAN+rVV10": 4.32, "PBEsol": 4.61, "LDA": 4.74, "RPBE": 3.64, "the_methods_agree_in_sign": "yes", "PBEsol_on_a_finer_k-mesh": 4.52}, "without_the_defect": {"outcome": "It stays polar, with 108% of the bulk's polarisation across its middle.", "r²SCAN+rVV10_barriers_at_the_bottom_and_top_eV": {"for_electrons": [2.01, 2.38], "for_holes": [2.39, 2.02]}, "r²SCAN+rVV10_upward_field_MV_per_cm": 2.1}, "r²SCAN+rVV10_surroundings": {"the_emptied_site": {"height_above_the_bottom_cation_plane_A": 18.07, "its_nearest_atoms_before_A": "Zr 2.02; Zr 2.05; Ir 2.13; O 2.72; O 2.78; O 2.85; O 2.88; O 2.89", "and_after_A": "Ir 1.74; Zr 1.86; Zr 2.03; O 2.12; O 2.77; O 2.85; Ir 2.86; O 2.86"}, "the_moved_or_added_atom": {"height_above_the_bottom_cation_plane_A": 21.5, "its_nearest_atoms_A": "Ir 2.05; Ir 2.05; Ir 2.08; Ir 2.22; Ir 2.72", "Bader_charge_e": -0.84, "depth_past_the_electrode's_first_plane_of_metal_A": 1.59}, "electrons_that_the_electrode's_own_atoms_gain_at_the_bottom_and_top_by_Bader": [-0.07, 0.31], "cation_planes_from_the_bottom": {"height_A": [0.0, 2.52, 5.06, 7.6, 10.13, 12.65, 15.16, 17.6], "cations'_offset_above_their_layer's_anions_A": [null, 0.31, 0.32, 0.32, 0.32, 0.33, 0.34, null], "that_offset_in_the_bulk_A": [0.29, 0.29, 0.29, 0.29, 0.29, 0.29, 0.29, 0.29], "states_at_the_Fermi_level_per_eV_and_cation": [0.042, 0.0032, 0.00017, 1.2e-05, 2.4e-05, 0.0003, 0.004, 0.08], "cations'_mean_Bader_charge_e": [2.6, 2.68, 2.68, 2.68, 2.68, 2.68, 2.67, 2.43], "that_offset_without_the_defect_A": [null, 0.3, 0.31, 0.31, 0.32, 0.32, 0.34, null], "the_defect's_shift_of_the_bands_against_the_Fermi_level_eV": [-0.04, -0.03, -0.01, 0.0, 0.01, 0.01, -0.02, 0.0]}}, "r²SCAN+rVV10_structure": {"formula": "O96Zr48Ir56", "cell_A": [[5.269, 0.0, 0.0], [0.0, 15.177, 0.0], [0.66, 3.087, 31.177]], "only_these_atoms_are_printed": "those within 4.5 Å of the defect", "the_emptied_site_x_y_z_A": [4.49, 5.96, 18.07], "atoms_x_y_z_A": "Zr 5.05 4.87 15.06; Zr 2.42 7.77 15.16; O 0.68 6.74 15.36; O 3.69 6.17 16.12; O 3.85 8.79 16.46; O 1.16 9.11 16.49; O 1.22 4.23 16.51; O 3.94 3.63 16.52; Zr 5.19 7.45 17.20; Zr 2.66 10.14 17.59; O 1.81 6.82 17.59; Zr 2.77 4.95 17.67; Zr 0.14 2.67 17.73; Ir 1.70 6.59 19.62; Ir 4.32 6.66 19.65; Ir 1.73 11.34 19.94; Ir 4.33 3.86 20.00; Ir 3.08 8.86 20.00; Ir 0.29 8.87 20.03; Ir 4.36 11.20 20.04; Ir 1.69 3.87 20.07; Ir 0.40 13.13 21.29; Ir 3.04 13.14 21.29; O 1.70 9.11 21.50; Ir 0.39 5.63 21.59; Ir 3.00 5.65 21.62; Ir 1.71 11.06 22.55; Ir 4.34 11.12 22.63; Ir 1.71 7.58 22.91; Ir 4.35 7.56 22.91; Ir 0.38 9.47 24.22; Ir 3.03 9.48 24.24; Ir 1.71 7.47 25.62"}, "notes_on_the_results": {"doubts": ["Atoms near the defect ended up to 1.2 Å from their sites, so the energy includes their moving, and it may be spread over several sites.", "At one face or both, the electrode's atoms moved by a median of up to 0.6 Å against the film, so the energy includes its sliding or rearranging."]}, "run_times": ["r²SCAN+rVV10 relaxation of the film's bulk crystal in VASP (12 atoms): 608 s on 32 vCPUs (AMD EPYC).", "r²SCAN+rVV10, PBEsol, LDA, RPBE, TASK band edges of the film's bulk crystal in VASP (12 atoms): 92 s on 32 vCPUs (AMD EPYC).", "HSE06 band edges of the film's bulk crystal in VASP (12 atoms): 2,387 s on 32 vCPUs (AMD EPYC).", "r²SCAN+rVV10 Berry phases and PBEsol optical permittivity of the film's bulk crystal in VASP (12 atoms): 736 s on 32 vCPUs (AMD EPYC).", "r²SCAN+rVV10 relaxation of an electrode's bulk crystal in VASP (4 atoms): 359 s on 16 vCPUs (AMD EPYC).", "search for an interface's structure with the learned potential PET-MAD, 2 runs (128 atoms): 716 to 778 s each on 32 vCPUs (Intel Xeon).", "first relaxation of a capacitor with the learned potential PET-MAD, 8 runs (164 to 200 atoms): 15 to 23 s each on 8 vCPUs (AMD EPYC, Intel Xeon).", "r²SCAN+rVV10 relaxation of a capacitor in VASP, with steps from PET-MAD, 12 runs (164 to 200 atoms): 1,619 to 5,585 s each on 32 vCPUs (AMD EPYC, Intel Xeon).", "search for a defect's site with the learned potential PET-MAD (200 atoms): 449 s on 32 vCPUs (Intel Xeon).", "r²SCAN+rVV10 single point of a capacitor in VASP, with Bader charges by critic2, 2 runs (200 atoms): 1,652 to 1,880 s each on 32 vCPUs (AMD EPYC).", "PBEsol, LDA, RPBE single points of a capacitor in VASP, 2 runs (200 atoms): 2,073 to 2,299 s each on 32 vCPUs (AMD EPYC).", "PBEsol single point of a capacitor in VASP, 2 runs (200 atoms): 1,598 to 2,308 s each on 32 vCPUs (AMD EPYC).", "r²SCAN+rVV10 single point of a capacitor with spin in VASP, 2 runs (200 atoms): 3,727 to 4,139 s each on 32 vCPUs (AMD EPYC, Intel Xeon).", "TASK single point of a capacitor in VASP (200 atoms): 1,336 s on 32 vCPUs (Intel Xeon).", "r²SCAN+rVV10 band edges and Berry phase of a crystal that repeats the film's middle in VASP (12 atoms): 89 s on 32 vCPUs (AMD EPYC)."]}